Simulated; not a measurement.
{"material": "Pm-3m HoTl(110) on P4₂/mnm TiO₂(110)", "family": "metals on semiconductors and insulators", "design": {"substrate": "TiO2", "film": "HoTl", "fit": 1}, "method": "One abrupt interface between two stoichiometric slabs in vacuum, at 0 K, with the film strained to the substrate. Indices are on the axes of each space group's standard setting. Each crystal was relaxed beforehand in r²SCAN+rVV10 in VASP. The learned potential PET-MAD ranked its faces and endings, and with D3 chose the arrangement, and but for magnetic metals and some other magnets set the film's thinning and inner displacements and each slab's far face, which DFT holds as they are. r²SCAN+rVV10 in our DFT code (PAW, 480 eV, dipole correction) relaxed up to 6 Å on each side of the interface, and the same atoms of each slab alone, for up to three pairs of endings. The values are those of the pair with the highest work of separation less the cost of its two cuts, which is the potential's less what the bare slabs gain in DFT. Band edges are those of the unstrained bulk crystals in HSE06, plus any spin–orbit shift from r²SCAN in VASP, lined up by the atoms' potentials in each slab's middle, and followed to the interface along any field there.", "check_against_measurements": {"summary": "The barriers were compared with published measurements on 249 pairs, whatever face was measured and with a pair's two barriers related by its measured gap, and were 0.45 eV off for electrons and 0.53 for holes (root mean square), with the largest misses on wide gaps. Their differences between two substrates under one metal beat predicting none, though for electrons only narrowly without the gaps of over 5 eV, but those between two metals on one substrate didn't: they were 0.44 eV off against 0.38, though 70% of those measured at 0.2 eV or more had the right sign. The works were compared with those of 62 pairs, mostly from liquid drops on ceramics or glass and then raised by 28% (the median by which the solid metals' calculated surface energies exceed their liquids' measured surface tensions), and were 0.76 J/m² too high on average, most of all on nitrides, SiC and diamond, and their differences were worse than predicting none (1.04 against 0.54 J/m²). The dipole is unchecked. Where two metals' barriers were calculated to differ by 0.65 eV or more, the measured difference was typically a third of that, so a ranking of metals is the calculation's, and may not hold in real contacts. The 25 electron barriers that were calculated at 0.6 eV or less, with 1.5 eV or more for holes, were 0.5 eV too low on average. About a fifth of the library was added after this comparison: most of its magnets, ordered alloys and semimetals, every crystal of over 24 atoms, and those with Pr, Nd or a noble gas. Eleven electron barriers with those metals, seven of them Cr's, were then 0.77 eV off, or 0.43 without Cr on BN, which was 2.2 eV too low. Three more were stopped unfinished.", "properties": {"electron barrier": {"bar": "missed, with an error in a change of substrate of 0.63 eV, against a bar of 0.40 and 1.31 for predicting no change", "least_change_taken_as_resolved": "0.65 eV"}, "hole barrier": {"bar": "missed, with an error in a change of substrate of 0.80 eV, against a bar of 0.40 and 1.71 for predicting no change", "least_change_taken_as_resolved": "0.8 eV"}}, "failed": {"a barrier's change between two metals on one substrate": "an error of 0.44 eV, against a bar of 0.40 and 0.38 for predicting no change", "work of separation": "an error in a change of 1.04 J/m², against a bar of 0.45 and 0.54 for predicting no change"}}, "known_limit": "Against measurements of liquid metals on crystals with a gap, this method's works of separation did worse than predicting no change. They are those of ideal, clean faces, and can be many times the measured ones, above all on diamond, SiC and nitrides. Where our DFT code holds a lanthanide's 4f shell in the core, it uses pslibrary's PAW files with an added f projector. That projector was set by agreement with VASP, so a repeat in VASP isn't wholly independent.", "warnings": ["The 4f electrons of Ho are held in the core, as for a trivalent atom, by pslibrary's PAW files with an added f projector that was set by agreement with VASP.", "Nothing tests how far the two crystals would react in time, or whether this interface could be grown. Other faces, endings or oxygen contents can give very different values."], "caution": "Some of these results are doubtful; see the notes after them.", "substrate": {"formula": "TiO2", "space_group": "P4_2/mnm", "lattice_lengths_A": [4.587, 4.587, 2.957], "face": "(110)", "cells_in_the_ending": 1, "outer_planes_before_relaxing": "O, Ti₂O₂ at 1.3 Å, O at 2.5 Å", "on_the_relaxed_bare_face": "each element's outermost atom lies at a depth of 0.0 Å for O and 1.1 Å for Ti", "hse06_gap_eV": 3.37, "r2scan_rvv10_gap_without_spin_orbit_coupling_eV": 2.21, "spin_orbit_coupling_included": false, "bare_ionisation_energy_eV": 8.07, "bare_electron_affinity_eV": 4.69}, "film": {"formula": "HoTl", "space_group": "Pm-3m", "lattice_lengths_A": [3.731, 3.731, 3.731], "face": "(110)", "cells_in_the_ending": 1, "outer_planes_before_relaxing": "HoTl, HoTl at 2.6 Å", "on_the_relaxed_bare_face": "each element's outermost atom lies at a depth of 0.0 Å for Tl and 0.2 Å for Ho", "note": "The lattice lengths are the unstrained crystal's, and the bare levels the strained film's.", "bare_work_function_eV": 3.88}, "fit": "3 cells of HoTl(110) on 3 of TiO₂(110), with [1-11] along [1-10], in 57.6 Å² and 138 atoms; the film is strained by +0.4% and −2.9% in the plane and +1.6% along its normal", "values": {"electron_barrier_eV": 0.4, "hole_barrier_eV": 2.98, "work_of_separation_J_per_m2": 2.28, "shortest_distance_across_A": 2.17, "interface_dipole_eV": -1.21}, "standard_errors": {"electron_barrier_eV": 0.2, "hole_barrier_eV": 0.2, "interface_dipole_eV": 0.2}, "definitions": {"electron_barrier_eV": "The substrate's conduction edge less the Fermi level.", "hole_barrier_eV": "The Fermi level less the substrate's valence edge.", "work_of_separation_J_per_m2": "The energy to part the interface into two relaxed slabs, with the film still strained.", "shortest_distance_across_A": "The shortest distance between an atom of the substrate and one of the film.", "interface_dipole_eV": "How far joining raises the film's levels against the substrate's, from where a common vacuum level puts them.", "standard_errors": "Rough allowances for tied endings, a field in a slab, charge in r²SCAN's bands or a semimetal's gap on the k-mesh. They aren't statistical, and leave out the method's own error."}, "search": ["the learned potential PET-MAD, with D3's dispersion, relaxed 32 placings, and has a work of separation of 2.43 J/m² for this one", "TiO₂ ends, before relaxing and in one cell of its face, in O, Ti₂O₂ at 1.3 Å, O at 2.5 Å", "HoTl ends, before relaxing and in one cell of its face, in HoTl, HoTl at 2.6 Å", "the potential has no spin, and was given Y in place of Ho"], "other_endings": [], "bonding": "shortest distance across 2.17 Å (Ho–O, the film's atom first); contacts within 1.17 times their covalent radii and 0.7 Å of both atoms' shortest: Ho–O 13.9 per nm² at 2.17–2.30 Å", "structure": {"cell_A": [[0.0, 6.488, 0.0], [-8.872, 0.0, 0.0], [0.0, 0.0, 44.8]], "symbols": "O Ti Ti O O O O Ti Ti O O O O Ti Ti O O O O Ti Ti O O O O Ti Ti O O O O Ti Ti O O O O Ti Ti O O O O Ti Ti O O O O Ti Ti O O O O Ti Ti O O O O Ti Ti O O O O Ti Ti O O O O Ti Ti O O O O Ti Ti O O O O Ti Ti O O O O Ti Ti O O O O Ti Ti O O O O Ti Ti O O O Ho Tl Ho Tl Ho Tl Ho Tl Ho Tl Ho Tl Ho Tl Ho Tl Ho Tl Ho Tl Ho Tl Ho Tl Ho Tl Ho Tl Ho Tl", "substrate_atoms": 108, "positions_from_the_learned_potential_A": [[-5.9, 6.48, 6.51], [-5.91, 3.24, 7.96], [-4.42, 0.0, 7.57], [-4.43, 2.03, 7.63], [-4.43, 4.46, 7.64], [-5.91, 0.0, 9.05], [-5.91, 3.24, 9.76], [-5.9, 6.49, 10.9], [-4.44, 3.24, 11.12], [-4.44, 5.19, 11.01], [-4.44, 1.3, 11.01], [-5.91, 3.24, 12.29], [-5.91, 0.0, 13.0], [-5.91, 3.24, 14.27], [-4.44, 0.0, 14.27], [-4.44, 1.97, 14.27], [-4.44, 4.51, 14.27], [-5.91, 0.0, 15.54], [-5.91, 3.24, 16.24], [-5.91, 0.0, 17.51], [-4.44, 3.24, 17.51], [-4.44, 5.22, 17.51], [-4.44, 1.27, 17.51], [-5.91, 3.24, 18.78], [-5.91, 0.0, 19.49], [-5.91, 3.25, 20.69], [-4.44, 6.49, 20.68], [-4.43, 1.96, 20.8], [-4.45, 4.53, 20.78], [-5.92, 0.0, 22.08], [-5.92, 3.24, 22.76], [-5.92, 0.01, 23.89], [-4.42, 3.14, 23.94], [-4.46, 5.25, 24.37], [-4.4, 1.26, 24.12], [-5.93, 3.22, 25.33], [-2.95, 6.48, 6.51], [-2.95, 3.24, 7.96], [-1.46, 0.0, 7.57], [-1.47, 2.03, 7.63], [-1.47, 4.46, 7.64], [-2.96, 0.0, 9.05], [-2.96, 3.24, 9.76], [-2.95, 6.49, 10.9], [-1.48, 3.24, 11.12], [-1.48, 5.19, 11.01], [-1.48, 1.3, 11.01], [-2.96, 3.24, 12.29], [-2.96, 0.0, 13.0], [-2.96, 3.24, 14.27], [-1.48, 0.0, 14.27], [-1.48, 1.97, 14.27], [-1.48, 4.51, 14.27], [-2.96, 0.0, 15.54], [-2.96, 3.24, 16.24], [-2.96, 0.0, 17.51], [-1.48, 3.24, 17.51], [-1.48, 5.22, 17.51], [-1.48, 1.27, 17.51], [-2.96, 3.24, 18.78], [-2.96, 0.0, 19.49], [-2.95, 3.24, 20.71], [-1.48, 6.48, 20.67], [-1.49, 1.96, 20.79], [-1.47, 4.52, 20.78], [-2.97, 6.44, 22.06], [-2.94, 3.29, 22.78], [-2.93, 6.46, 23.86], [-1.48, 3.24, 24.05], [-1.44, 5.23, 24.19], [-1.53, 1.26, 24.16], [-2.98, 3.34, 25.47], [-8.86, 6.48, 6.51], [-8.87, 3.24, 7.96], [-7.38, 0.0, 7.57], [-7.39, 2.03, 7.63], [-7.39, 4.46, 7.64], [-8.87, 0.0, 9.05], [-8.87, 3.24, 9.76], [-8.86, 6.49, 10.9], [-7.39, 3.24, 11.12], [-7.39, 5.19, 11.01], [-7.39, 1.3, 11.01], [0.0, 3.24, 12.29], [0.0, 0.0, 13.0], [0.0, 3.24, 14.27], [-7.39, 0.0, 14.27], [-7.39, 1.97, 14.27], [-7.39, 4.51, 14.27], [0.0, 0.0, 15.54], [0.0, 3.24, 16.24], [0.0, 0.0, 17.51], [-7.39, 3.24, 17.51], [-7.39, 5.22, 17.51], [-7.39, 1.27, 17.51], [0.0, 3.24, 18.78], [0.0, 0.0, 19.49], [-8.87, 3.24, 20.71], [-7.39, 0.01, 20.68], [-7.39, 1.96, 20.78], [-7.4, 4.52, 20.8], [-8.87, 0.04, 22.06], [-0.01, 3.21, 22.78], [-0.03, 0.02, 23.86], [-7.4, 3.35, 23.94], [-7.42, 5.23, 24.13], [-7.4, 1.25, 24.39], [-8.87, 3.17, 25.48], [-1.49, 3.59, 38.19], [-1.49, 0.34, 38.29], [-0.01, 5.75, 35.44], [-2.96, 4.67, 35.46], [-1.49, 3.58, 32.74], [-1.49, 0.33, 32.74], [-0.13, 5.56, 30.2], [-3.15, 4.82, 29.63], [-1.49, 3.4, 27.11], [-1.48, 0.17, 27.35], [-4.44, 5.75, 38.19], [-4.44, 2.5, 38.29], [-2.96, 1.42, 35.44], [-5.92, 0.35, 35.46], [-4.44, 5.74, 32.74], [-4.44, 2.5, 32.74], [-2.98, 1.57, 30.15], [-5.99, 0.23, 30.03], [-4.62, 4.55, 26.55], [-4.46, 1.16, 27.42], [-7.4, 1.42, 38.19], [-7.4, 4.66, 38.29], [-5.92, 3.58, 35.44], [-0.0, 2.51, 35.46], [-7.4, 1.42, 32.74], [-7.4, 4.66, 32.74], [-5.96, 3.46, 29.91], [-8.84, 2.28, 29.78], [-7.3, 1.94, 26.6], [-7.38, 5.33, 27.55]], "relaxed_positions_A": [[-5.9, 6.48, 6.51], [-5.91, 3.24, 7.96], [-4.42, 0.0, 7.57], [-4.43, 2.03, 7.63], [-4.43, 4.46, 7.64], [-5.91, 0.0, 9.05], [-5.91, 3.24, 9.76], [-5.9, 6.49, 10.9], [-4.44, 3.24, 11.12], [-4.44, 5.19, 11.01], [-4.44, 1.3, 11.01], [-5.91, 3.24, 12.29], [-5.91, 0.0, 13.0], [-5.91, 3.24, 14.27], [-4.44, 0.0, 14.27], [-4.44, 1.97, 14.27], [-4.44, 4.51, 14.27], [-5.91, 0.0, 15.54], [-5.91, 3.24, 16.24], [-5.91, 0.0, 17.51], [-4.44, 3.24, 17.51], [-4.44, 5.22, 17.51], [-4.44, 1.27, 17.51], [-5.91, 3.24, 18.78], [-5.91, 0.0, 19.49], [-5.92, 3.24, 20.74], [-4.44, 6.49, 20.71], [-4.43, 1.96, 20.79], [-4.45, 4.53, 20.77], [-5.92, 0.02, 22.1], [-5.93, 3.25, 22.76], [-5.92, 0.04, 23.91], [-4.4, 3.17, 23.97], [-4.49, 5.25, 24.39], [-4.39, 1.28, 24.14], [-5.95, 3.2, 25.4], [-2.95, 6.48, 6.51], [-2.95, 3.24, 7.96], [-1.46, 0.0, 7.57], [-1.47, 2.03, 7.63], [-1.47, 4.46, 7.64], [-2.96, 0.0, 9.05], [-2.96, 3.24, 9.76], [-2.95, 6.49, 10.9], [-1.48, 3.24, 11.12], [-1.48, 5.19, 11.01], [-1.48, 1.3, 11.01], [-2.96, 3.24, 12.29], [-2.96, 0.0, 13.0], [-2.96, 3.24, 14.27], [-1.48, 0.0, 14.27], [-1.48, 1.97, 14.27], [-1.48, 4.51, 14.27], [-2.96, 0.0, 15.54], [-2.96, 3.24, 16.24], [-2.96, 0.0, 17.51], [-1.48, 3.24, 17.51], [-1.48, 5.22, 17.51], [-1.48, 1.27, 17.51], [-2.96, 3.24, 18.78], [-2.96, 0.0, 19.49], [-2.96, 3.26, 20.74], [-1.48, 6.49, 20.69], [-1.49, 1.96, 20.78], [-1.46, 4.53, 20.77], [-2.96, 6.44, 22.09], [-2.95, 3.3, 22.73], [-2.92, 6.47, 23.89], [-1.5, 3.24, 24.05], [-1.43, 5.22, 24.24], [-1.51, 1.27, 24.17], [-2.98, 3.4, 25.49], [-8.86, 6.48, 6.51], [-8.87, 3.24, 7.96], [-7.38, 0.0, 7.57], [-7.39, 2.03, 7.63], [-7.39, 4.46, 7.64], [-8.87, 0.0, 9.05], [-8.87, 3.24, 9.76], [-8.86, 6.49, 10.9], [-7.39, 3.24, 11.12], [-7.39, 5.19, 11.01], [-7.39, 1.3, 11.01], [0.0, 3.24, 12.29], [0.0, 0.0, 13.0], [0.0, 3.24, 14.27], [-7.39, 0.0, 14.27], [-7.39, 1.97, 14.27], [-7.39, 4.51, 14.27], [0.0, 0.0, 15.54], [0.0, 3.24, 16.24], [0.0, 0.0, 17.51], [-7.39, 3.24, 17.51], [-7.39, 5.22, 17.51], [-7.39, 1.27, 17.51], [0.0, 3.24, 18.78], [0.0, 0.0, 19.49], [-8.88, 3.23, 20.74], [-7.39, -0.01, 20.7], [-7.39, 1.96, 20.76], [-7.4, 4.53, 20.79], [-8.86, 0.03, 22.08], [0.01, 3.2, 22.75], [-0.04, 0.01, 23.88], [-7.43, 3.35, 23.99], [-7.4, 5.24, 24.17], [-7.41, 1.25, 24.45], [-8.86, 3.2, 25.5], [-1.61, 3.98, 38.11], [-1.61, 0.73, 38.21], [-0.13, 6.14, 35.36], [-3.08, 5.06, 35.38], [-1.61, 3.97, 32.66], [-1.61, 0.72, 32.66], [-0.2, 6.13, 30.15], [-3.18, 5.09, 29.59], [-1.45, 3.61, 27.04], [-1.52, 0.39, 27.43], [-4.57, 6.14, 38.11], [-4.57, 2.89, 38.21], [-3.08, 1.81, 35.36], [-6.04, 0.74, 35.38], [-4.57, 6.13, 32.66], [-4.57, 2.89, 32.66], [-3.09, 1.9, 30.02], [-6.08, 0.61, 29.98], [-4.66, 4.53, 26.54], [-4.47, 1.12, 27.27], [-7.52, 1.81, 38.11], [-7.52, 5.06, 38.21], [-6.04, 3.98, 35.36], [-0.13, 2.9, 35.38], [-7.52, 1.81, 32.66], [-7.52, 5.05, 32.66], [-6.01, 3.81, 29.89], [-8.98, 2.89, 29.94], [-7.35, 1.97, 26.64], [-7.46, 5.3, 27.68]], "largest_force_eV_per_A": 0.063}, "notes_on_the_results": {"warnings": ["The Fermi level has reached r²SCAN's own conduction band, whose carriers hold it back, so the barriers are less sure. The edges are read just behind the relaxed atoms.", "The joined cell has rearranged, moving an atom of Ho in HoTl by 1.8 Å, and another search could end elsewhere."]}, "run_times": ["structure search with the learned potential PET-MAD and D3 (138 atoms): 191 s on 16 vCPUs (Intel Xeon).", "r²SCAN+rVV10 potentials and edges of a bulk crystal in our DFT code (6 atoms): 4 s on 16 vCPUs (AMD EPYC).", "HSE06 band edges of a bulk crystal in our DFT code (6 atoms): 6 s on 16 vCPUs (AMD EPYC).", "r²SCAN+rVV10 relaxation of a slab in our DFT code, 3 runs (30 to 138 atoms): 126 to 1,348 s each on 16 vCPUs (Intel Xeon).", "r²SCAN+rVV10 single point of a slab in our DFT code, 3 runs (30 to 138 atoms): 50 to 568 s each on 16 vCPUs (Intel Xeon)."]}